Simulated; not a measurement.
{"material": "amorphous Si₇₉Sc₂₁ oxide", "family": "silicate, aluminate and oxynitride glasses", "design": {"Al": 0, "Mg": 0, "Sr": 0, "La": 0, "Y": 0, "Sc": 21, "Ta": 0, "Ti": 0, "nitrogen": 0}, "nominal_atomic_percent": {"Si": 27.29, "Sc": 7.25, "O": 65.46}, "method": "One small cell of this glass, which a learned potential quenched from the melt. r²SCAN in the DFT code relaxed the atoms without spin, in a cell whose volume the potential had set, and HSE06 was run on the result. A gap lies between a cell's highest filled and lowest empty levels at Γ, so tail and defect states count. The formation energy is from the elements' crystals and O₂ and N₂ molecules, with no correction. The quench is many orders of magnitude faster than any real melt's, and the glass has no hydrogen or pores, so a deposited film may be denser or lighter. This composition may crystallise or unmix when it is really melted.", "check_against_measurements": "None of these values has been checked against measurements.", "atoms_in_the_cell": {"O": 53, "Sc": 6, "Si": 22}, "shows_crystalline_order": false, "formation_energy_ev_per_atom": -3.033, "r2scan_gap_ev": 4.256, "hse06_gap_ev": 5.609, "relaxation": {"converged": true, "steps": 5, "energy_change_ev": -0.129, "largest_force_left_ev_per_angstrom": 0.048}, "structure_from_the_learned_potential": {"cubic_cell_side_angstrom": 10.586, "positions_angstrom": {"O": [[10.185, 8.36, 8.821], [4.316, 8.021, 5.8], [8.623, 1.786, 9.804], [3.991, 5.547, 4.467], [2.582, 6.115, 2.306], [3.756, 1.122, 1.908], [3.961, 7.784, 9.143], [0.962, 7.176, 4.074], [7.124, 1.461, 7.716], [6.288, 8.25, 7.527], [0.135, 5.045, 2.699], [6.679, 9.002, 5.191], [2.661, 9.243, 2.088], [4.581, 2.261, 8.031], [6.945, 6.059, 4.496], [4.913, 4.721, 9.124], [0.23, 1.785, 5.351], [7.963, 6.316, 2.014], [2.508, 3.895, 8.422], [3.637, 3.715, 2.427], [9.074, 2.326, 1.615], [0.215, 10.088, 1.535], [0.36, 7.489, 1.664], [10.359, 10.357, 7.096], [6.885, 0.87, 1.021], [0.543, 9.738, 4.719], [8.827, 6.558, 7.395], [1.728, 8.396, 10.459], [7.251, 4.083, 3.081], [0.881, 4.146, 6.369], [7.101, 6.219, 9.827], [7.596, 8.878, 0.472], [0.733, 5.926, 8.287], [1.551, 2.412, 1.241], [8.739, 0.183, 5.085], [5.142, 0.032, 6.661], [9.163, 5.076, 0.013], [2.895, 5.916, 6.762], [7.094, 3.574, 0.375], [9.027, 8.182, 4.712], [9.68, 2.488, 7.534], [5.295, 5.823, 2.302], [3.782, 2.804, 10.485], [5.883, 2.49, 5.695], [8.964, 3.775, 5.388], [5.295, 9.558, 1.774], [7.757, 3.936, 8.476], [3.645, 10.131, 10.353], [5.578, 5.893, 6.63], [7.671, 9.76, 2.895], [0.333, 0.342, 9.546], [2.041, 9.453, 8.207], [0.394, 7.716, 6.444]], "Sc": [[5.407, 6.57, 8.692], [7.396, 7.07, 6.189], [8.64, 7.251, 0.334], [0.09, 1.252, 0.651], [9.081, 4.371, 1.99], [7.052, 3.946, 5.108]], "Si": [[6.863, 9.874, 1.483], [3.848, 5.268, 2.856], [7.807, 2.103, 0.611], [4.18, 6.35, 5.875], [3.841, 10.175, 1.399], [10.311, 0.283, 5.583], [1.021, 6.36, 2.684], [8.291, 2.389, 8.315], [1.772, 4.964, 7.466], [0.443, 9.791, 8.454], [2.918, 8.93, 9.49], [6.792, 5.669, 2.918], [3.971, 3.441, 9.011], [7.72, 4.717, 9.904], [5.64, 1.58, 7.007], [8.033, 9.502, 4.41], [5.48, 9.067, 6.371], [10.236, 3.118, 6.122], [3.144, 2.547, 1.363], [0.112, 8.187, 4.952], [10.297, 7.082, 7.762], [1.234, 8.883, 1.33]]}}, "structure_relaxed_by_dft": {"cubic_cell_side_angstrom": 10.586, "positions_angstrom": {"O": [[10.211, 8.387, 8.79], [4.334, 8.004, 5.804], [8.603, 1.756, 9.818], [4.012, 5.538, 4.469], [2.584, 6.111, 2.323], [3.788, 1.129, 1.889], [3.955, 7.803, 9.074], [0.965, 7.186, 4.078], [7.123, 1.445, 7.709], [6.3, 8.217, 7.524], [0.131, 5.059, 2.723], [6.692, 8.985, 5.22], [2.65, 9.269, 2.056], [4.585, 2.257, 8.038], [6.929, 6.052, 4.495], [4.876, 4.729, 9.096], [0.204, 1.819, 5.328], [7.961, 6.327, 2.032], [2.485, 3.875, 8.407], [3.651, 3.72, 2.424], [9.085, 2.328, 1.612], [0.196, 10.074, 1.518], [0.385, 7.489, 1.654], [10.367, 10.385, 7.085], [6.887, 0.865, 1.046], [0.519, 9.769, 4.692], [8.856, 6.578, 7.378], [1.728, 8.424, 10.418], [7.251, 4.096, 3.062], [0.84, 4.166, 6.368], [7.097, 6.189, 9.849], [7.578, 8.875, 0.501], [0.749, 5.948, 8.277], [1.56, 2.398, 1.252], [8.724, 0.203, 5.095], [5.138, 0.009, 6.682], [9.16, 5.073, 0.042], [2.905, 5.897, 6.754], [7.099, 3.557, 0.392], [9.03, 8.193, 4.734], [9.682, 2.47, 7.549], [5.295, 5.829, 2.292], [3.774, 2.821, 10.484], [5.867, 2.472, 5.702], [8.917, 3.76, 5.425], [5.284, 9.544, 1.78], [7.77, 3.908, 8.505], [3.659, 10.125, 10.342], [5.584, 5.881, 6.646], [7.659, 9.761, 2.918], [0.382, 0.356, 9.544], [2.069, 9.488, 8.17], [0.43, 7.744, 6.436]], "Sc": [[5.375, 6.559, 8.71], [7.402, 7.071, 6.191], [8.573, 7.238, 0.35], [0.116, 1.238, 0.653], [9.104, 4.353, 1.99], [7.023, 3.906, 5.076]], "Si": [[6.842, 9.881, 1.515], [3.856, 5.264, 2.861], [7.812, 2.095, 0.627], [4.195, 6.335, 5.877], [3.837, 10.181, 1.382], [10.301, 0.305, 5.569], [1.021, 6.372, 2.681], [8.292, 2.357, 8.332], [1.767, 4.961, 7.456], [0.48, 9.823, 8.439], [2.926, 8.951, 9.456], [6.78, 5.676, 2.923], [3.953, 3.43, 9.003], [7.727, 4.686, 9.925], [5.633, 1.569, 7.014], [8.026, 9.501, 4.434], [5.479, 9.048, 6.392], [10.211, 3.121, 6.144], [3.151, 2.545, 1.364], [0.125, 8.216, 4.949], [10.33, 7.111, 7.749], [1.236, 8.89, 1.296]]}}, "run_times": ["a learned potential's quench at 7 K/ps in LAMMPS, 4 melts to a run, 4 runs (400 to 402 atoms): 5,118 to 5,184 s each on 4 vCPUs (AMD EPYC).", "a learned potential's quench of 6 small cells in LAMMPS (81 atoms): 230 s on 4 vCPUs (AMD EPYC).", "r²SCAN relaxation, 6 runs (81 atoms): 18 to 52 s each on 16 vCPUs (AMD EPYC).", "r²SCAN single point, 6 runs (81 atoms): 7 to 10 s each on 16 vCPUs (AMD EPYC, Intel Xeon).", "HSE06 single point, 6 runs (81 atoms): 16 to 27 s each on 16 vCPUs (AMD EPYC, Intel Xeon)."]}